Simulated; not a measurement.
{"formula": "Sc2Ru3Si5", "space_group": "Ibam", "property": "plasma frequency and Fermi velocity", "method": {"name": "r²SCAN", "program": "The DFT code and BoltzTraP2 26.3.1", "known_error": "In our tests on 28 metals, its plasma frequencies missed the measured ones by 13% in the median and were mostly too high, most of all in the magnets Fe and FeSn, at 1.7 and 2.6 times the measured."}, "notes": ["BoltzTraP2 interpolated the bands from 6141 irreducible k-points. The sums over the Fermi surface are at 300 K, without spin–orbit coupling. The plasma frequency is Drude's, unscreened. All electrons are taken to have one mean free path λ, which isn't calculated. Correlations that make electrons heavier are left out."], "structure": {"cell": {"a": 9.366, "b": 12.045, "c": 5.424}, "sites": [["Sc", "8j", 0.2321, 0.3617, 0], ["Ru", "4a", 0, 0, 0.25], ["Ru", "8j", 0.0907, 0.6477, 0], ["Si", "4b", 0.5, 0, 0.25], ["Si", "8g", 0, 0.2053, 0.25], ["Si", "8j", 0.1733, 0.0935, 0]], "relaxed_in": "r²SCAN", "starting_structure": "a guess, made by putting other elements into a known structure and scaling its cell"}, "values": {"plasma_frequency_eV": 1.51, "rms_fermi_velocity_1e5_m_per_s": 3.33, "resistivity_times_mean_free_path_1e-16_ohm_m2": 76.4, "lowest_plasma_frequency_eV": 0.85, "highest_plasma_frequency_eV": 1.98, "resistivity_times_mean_free_path_along_best_axis_1e-16_ohm_m2": 46.3, "resistivity_times_mean_free_path_along_worst_axis_1e-16_ohm_m2": 190}, "ground_state": {"method": "r²SCAN", "program": "dft", "energy_above_hull_meV_per_atom": 32, "magnetic_order": "none"}, "notes_on_the_results": {"notes": ["The plasma frequency is 1.98 eV along c, 1.47 along a and 0.85 along b, with a root mean square of 1.51. On their own k-mesh, these sums have 0.12 states per eV and atom at the Fermi level.", "The resistivity times λ is 46.3 × 10⁻¹⁶ Ω m² along c, 80.6 along a and 190 along b, with a harmonic mean of 76.4."]}, "run_times": {"this_property": ["r²SCAN single point with band energies, 17 runs (20 atoms, 192 k-points): from 12 s (bands at 54 k-points) to 79 s (bands at 832 k-points) on 16 vCPUs (AMD EPYC), summing to 13 min.", "BoltzTraP2, band interpolation and Boltzmann transport, 5 runs (20 atoms, 6 bands): from 2 s (120 irreducible k-points) to 32 s (2,178 irreducible k-points) on 4 vCPUs (AMD EPYC), summing to 48 s.", "BoltzTraP2, band interpolation and Boltzmann transport (20 atoms, 6 bands, 6,141 irreducible k-points): 2.4 min on 32 vCPUs (Intel Xeon).", "Together these used 4.9 vCPU-hours."]}}